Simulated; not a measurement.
{"property": "local vibrational modes of a defect", "host": "fluorite CaF₂", "formula": "CaF2", "defect": "O on a site of F paired with Y on a site of Ca", "symbol": "O_F–Y_Ca", "charge": "+1", "space_group_of_the_host": "Fm-3m", "series": ["Local modes of O on a site of F paired with another defect, in fluorite CaF₂", "Local modes of O_F–Y_Ca in fluorite CaF₂, by charge", "Local modes of O_F–Y_Ca(+1) across hosts"], "method": "Every value is calculated by DFT, and not measured, in the plane-wave PAW program VASP 6.6.1, and is in the meta-GGA r²SCAN unless it's under another method's name. The cell has 72 sites, on the lattice of r²SCAN in our DFT code, with one mean-value k-point, a cutoff of 500 eV and the PAW files Ca_sv_GW, F_GW_new, O_GW_new and Y_sv. Its charge has a uniform background, and its forces no correction for that. Each run began with a rough one in PBEsol, from neutral atoms, whose mismatch in charge can set off a BRMIX warning there. The form and spin that it starts from were the lowest at this charge in HSE06, in a search of many sites, shapes and spins in our DFT code, on an earlier build, in which this charge is stable for some Fermi levels. That leaves out states whose carrier spreads into the host's bands. Such a search misses a lower form in about 4% of cases. r²SCAN relaxed that start, and moved the light atom (O#1) by ±0.02 Å along three axes. The other force constants began as the perfect supercell's in r²SCAN, with guessed springs for new bonds. Those that a local mode needs were then calculated, by further moves along it, until at least 95% of it lay along calculated moves. That analysis is by our own code. To compare methods, the screened hybrid HSE06 and the GGAs PBEsol and RPBE were each set to relax the defect in that cell, and to move it there along the highest of those modes, up to three (only the highest of a degenerate set), allowing for a small change in their shape. All keep that one lattice. Each method's own would change its values. There is no dispersion term, spin–orbit coupling, temperature or zero-point expansion of the lattice.", "lab_check": "For modes of heavier atoms, r²SCAN passed a check against 45 measured lines in semiconductors, with none in an oxide. It found no mode for one. Its harmonic values of the rest were 2.0% off on average and 9% at worst, and its changes between defects in one host were 8% off, with the right sign in 269 of the 270 that were over 3%. HSE06 was about 2% off, and PBEsol and RPBE 3 to 4% too low. Over both H and heavier atoms, 45 isotope shifts were 4.6% off. Most of the measured lines were read in abstracts, reviews and tables, and no mode in a gap of the host's bands was among them.", "known_error": "In 95 defects in oxides, nitrides and other crystals with wide gaps, a cell of about twice this size changed local modes by 0.5% on average and 2.6% at most, but for one that relaxed otherwise. A 2×2×2 k-mesh changed those of about 120 defects by 0.2% on average and 3% at most. Harder PAW files at 950 eV changed 115 defects' modes by 0.5% on average and 7% at most. Moving every atom changed three defects' by at most 0.2%. A mode near a band's edge can count as local in one cell and not in another, and one can be missed if it's weakly localised, above all in a gap, or if it lies mostly on a displaced neighbour. Under 1,000 cm⁻¹ HSE06's values, which come from its forces, are now and then rough. ", "definitions": "A local mode here lies outside the perfect crystal's phonon bands (over 1% above their top, or in a gap and 2.5% clear of them), and has at least 30% of its kinetic energy on the light atoms and their neighbours. The defect's other atoms may have modes of their own, which are given apart, and only where they were calculated and lie over 2% above the bands. The point group is that of the atoms within about 3 Å of the defect, to 0.05 Å. Modes that it makes degenerate are given as one, at their mean, since the cell's shape and its k-points can split them, and can lower the point group too. Wavenumbers are harmonic unless they're called anharmonic, and are for each element's commonest isotope. Whether a mode shows in infrared absorption or Raman scattering isn't calculated. A light atom's force constants and own wavenumbers are with every other atom held, along its three principal axes, and aren't lines of a spectrum. Its quartiles are those of the wavenumbers among which its kinetic energy along that axis is shared once all atoms move. Inside the host's bands these are rough, since they rest mostly on the perfect crystal's force constants, and are no sharp lines. A small v is a vacancy.", "structure_in_r²SCAN": {"shape": "One Y lies on an 8-fold site of Ca, with 7 F at 2.26 to 2.29 Å and 1 O at 2.30 Å. One O lies on a 4-fold site of F, with 1 Y at 2.30 Å, 3 Ca at 2.43 to 2.45 Å and 6 F at 2.51 to 2.81 Å. Those two atoms are 2.30 Å apart.", "point_group": "Cs", "atoms_Å": {"O#1": "0.000 0.000 0.000", "Y#2": "1.297 -1.346 1.336", "Ca#3": "-1.413 -1.321 -1.474", "Ca#4": "-1.414 1.484 1.320", "Ca#5": "1.279 1.486 -1.476", "F#6": "2.510 0.022 -0.028", "F#7": "-2.653 0.050 -0.048", "F#8": "-0.001 -0.015 2.680", "F#9": "0.001 -2.686 0.007", "F#10": "-0.049 0.065 -2.798", "F#11": "-0.052 2.812 -0.068", "F#12": "-0.003 -2.652 2.643", "F#13": "2.638 -2.620 0.000", "F#14": "2.637 -0.014 2.612", "F#15": "2.661 -2.651 2.641"}, "largest_force_left_eV/Å": 0.005}, "electrons_in_r²SCAN": {"net_spin_μB": 1, "moments_in_the_atoms'_spheres_μB": {"O#1": 0.76}, "least_gap_within_one_spin_at_the_k_point_eV": 1.93, "energies_of_other_net_spins_above_it_unrelaxed_eV": {"3 μB": 7.99}}, "top_of_the_host's_phonon_bands_in_r²SCAN": "440 cm⁻¹, from the force constants of a perfect cell of 120 sites. Those lack the long-range field of the longest longitudinal optical waves, which may lie higher, or in a gap. Without that field a gap among the optical bands can also close, and a mode in it then isn't listed.", "local_modes": [{"r²SCAN_wavenumber_cm⁻¹": 455, "degeneracy": 1, "lies": "3% above the host's phonon bands, but so near them that the longest longitudinal optical waves, which the cell lacks, may reach it", "shares_of_its_kinetic_energy": {"O#1": 0.26, "F#8": 0.1, "F#6": 0.09, "F#9": 0.09, "F#12": 0.08, "F#13": 0.07, "F#14": 0.07, "F#15": 0.06}, "moves_for_a_longest_of_1": {"O#1": "-0.37 0.65 -0.66", "Y#2": "0.04 -0.06 0.05", "Ca#3": "0.05 0.02 0.10", "Ca#4": "0.04 -0.08 -0.04", "Ca#5": "-0.02 -0.08 0.10", "F#6": "0.20 0.36 -0.37", "F#8": "-0.30 0.28 0.38", "F#9": "-0.29 -0.35 -0.29", "F#10": "0.01 0.05 0.07", "F#11": "0.02 -0.09 -0.05", "F#12": "-0.31 -0.26 0.29", "F#13": "0.28 -0.25 -0.32", "F#14": "0.27 0.31 0.26", "F#15": "0.26 -0.25 0.25"}, "changes_of_bonds_with_those_moves": {"O#1–Y#2": 1.06, "O#1–Ca#3": -0.36, "O#1–Ca#4": -0.35, "O#1–Ca#5": -0.72, "O#1–F#6": 0.56, "O#1–F#7": -0.37, "O#1–F#8": 1.05, "O#1–F#9": 1.0, "O#1–F#10": -0.75, "O#1–F#11": -0.76}, "direction_of_O#1's_move": "14° from a ⟨111⟩ direction", "isotopes_in_r²SCAN": [{"change": "¹⁸O in place of ¹⁶O at O#1", "wavenumber_cm⁻¹": 449, "shift_cm⁻¹": -5.4}], "by_method_cm⁻¹": {"r²SCAN": 455, "HSE06": 457, "PBEsol": 444, "RPBE": 457}, "methods'_range_as_%_of_their_mean": 2.8}], "light_atoms_in_r²SCAN": [{"atom": "O#1", "neighbours_Å": {"Y#2": 2.297, "Ca#3": 2.432, "Ca#4": 2.438, "Ca#5": 2.454, "F#6": 2.51, "F#7": 2.654, "F#8": 2.68, "F#9": 2.686, "F#10": 2.799, "F#11": 2.813}, "principal_axes": [{"axis": "-0.34 0.67 -0.66", "force_constant_eV/Å²": 8.26, "own_wavenumber_cm⁻¹": 375, "quartiles_cm⁻¹": [370, 370, 450]}, {"axis": "0.02 -0.70 -0.71", "force_constant_eV/Å²": 5.43, "own_wavenumber_cm⁻¹": 304, "quartiles_cm⁻¹": [230, 320, 350]}, {"axis": "0.94 0.26 -0.23", "force_constant_eV/Å²": 3.95, "own_wavenumber_cm⁻¹": 259, "quartiles_cm⁻¹": [190, 240, 310]}]}], "bonds_by_method_Å": {"O#1–Y#2": {"r²SCAN": 2.297, "HSE06": 2.293, "PBEsol": 2.277, "RPBE": 2.283}}, "host_crystal": {"primitive_cell_Å": ["2.7193 -2.7193 0.0000", "-2.7193 0.0000 -2.7193", "2.7193 2.7193 0.0000"], "supercell_matrices": {"72 sites": [[-2, -3, 0], [-2, -3, -3], [2, -1, 1]]}}, "run_times": ["r²SCAN relaxation, force constants and local modes, in VASP, in the small cell (72 atoms): 3,651 s on 16 vCPUs (Intel Xeon).", "HSE06 relaxation and displacements, in VASP, in the small cell (72 atoms): 5,220 s on 32 vCPUs (AMD EPYC).", "PBEsol relaxation and displacements, in VASP, in the small cell (72 atoms): 950 s on 16 vCPUs (AMD EPYC).", "RPBE relaxation and displacements, in VASP, in the small cell (72 atoms): 1,282 s on 16 vCPUs (AMD EPYC).", "r²SCAN single point at another spin, in VASP, in the small cell (72 atoms): 354 s on 16 vCPUs (AMD EPYC)."]}